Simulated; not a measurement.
{"property": "how strain changes a point defect's energies", "host": "quartz-type GeO2", "formula": "GeO2", "defect": "a vacancy of O", "symbol": "v_O", "method": "Plane-wave PAW DFT, in a supercell of 126 sites with one k-point away from Γ, Gaussian smearing of 0.01 eV and no symmetry, at 0 K and without vibrations, dispersion or spin–orbit coupling. Each charge starts from its own lowest site, structure and spin, which a search of many sites, rebonded shapes and random moves had found in r²SCAN and HSE06, without strain and with an older build. HSE06 relaxed the atoms to 0.005 eV/Å without strain, and to 0.01 at each strain of the series. DD-r²SCAN and r²SCAN each moved the atoms again, without strain. Each method has its own lattice and elastic constants, and its cutoff's middle is 510 eV in HSE06, 570 eV in DD-r²SCAN and 570 eV in r²SCAN. DD-r²SCAN is a dielectric-dependent global hybrid on r²SCAN, whose 33.9% of exact exchange is the inverse of r²SCAN's optical permittivity. Each relaxed cell was searched for lower electronic states. A strained one starts from the unstrained structure and magnetic order, so another form may come lower under strain. Dipoles come from the stress less the perfect supercell's, averaged over the defect's own symmetry. Charged formation energies have Kumagai and Oba's correction, with r²SCAN's static permittivity and its slope in the strain. Their dipoles take the band edge's own slope, in place of the program's estimated offset.", "known_error": "Against measurements, and as a share of their mean size, HSE06 missed the volumes of 12 dopants in Si, Ge, GaAs and diamond by 20% on average, the pressure shifts of 16 levels in Si, Ge, GaAs and InP by 19%, and the traceless dipoles of 6 defects in Si and diamond by 26%, with every clear sign right. Most of those levels' shifts are largely the band's own. No other host was checked, and so no oxide or nitride.", "definitions": "Strain and stress are positive in tension. The conventional cell's a lies along x and its b in the plane of x and y, and tensors are listed as xx, yy, zz, yz, xz and xy. The elastic dipole is minus the formation energy's slope in the strain, with the atoms' chemical potentials fixed. The relaxation volume is that energy's slope in the pressure, where 1 Å³ is 6.24 meV/GPa. It's the crystal's change of volume at a fixed number of sites. An atom's listed neighbours are only its nearest, and may leave out bonds that are over about a tenth longer. So these volumes and the series leave out the new site that a vacancy's atom may take elsewhere, which its formation volume and enthalpy would include. A charged defect's values depend on where its electrons go, and have the Fermi level tied to the valence band's top unless they name the conduction band. Where a strain splits either edge, dipoles and slopes take its mean, while the series takes the highest valence state and the lowest conduction one. Under biaxial strain the crystal is a film on the named plane with a free face, and under uniaxial stress a bar along the named direction with free sides, both by linear elasticity. Slopes are for the printed orientation under each equivalent plane or direction. The series takes at each sign the one that lowers the energy most, as if the defect could turn. Each charge is oriented and turned by itself, so the difference of two charges' printed slopes needn't be a level's. The values hold only for the printed form and its copies under the host's symmetry. Any form on an unlike site or along an unlike bond wasn't strained, though it can lie close in energy and have slopes of the other sign.", "notes": ["The series has no value for the charge +2 at a biaxial strain of +2%, since the whole supercell distorted, so the strained host may not be stable around it."], "host_crystal": {"space_group": "P3_121", "a_b_c_Å": {"HSE06": [5.066, 5.066, 5.698], "DD-r²SCAN": [4.996, 4.996, 5.633], "r²SCAN": [4.987, 4.987, 5.675]}, "volume_per_atom_Å3": {"HSE06": 14.07, "DD-r²SCAN": 13.53, "r²SCAN": 13.58}, "bulk_modulus_GPa": {"HSE06": 37, "DD-r²SCAN": 39, "r²SCAN": 40}, "elastic_constants_in_HSE06_GPa": {"C11": 62, "C12": 19, "C13": 22, "C14": -3, "C24": 3, "C33": 99, "C44": 37, "C56": -3, "C66": 22}, "band_gap_eV": {"HSE06": 5.51, "DD-r²SCAN": 7.84, "r²SCAN": 4.22}, "gap_under_pressure_meV_per_GPa": {"HSE06": 56.0, "DD-r²SCAN": 51.3, "r²SCAN": 41.7}, "dipole_to_add_per_unit_charge_for_the_conduction_band_in_HSE06_eV": [2.2, 2.2, 1.5, 0.0, 0.0, 0.0]}, "states": [{"charge": 2, "net_spin_μB": 0, "structure_in_HSE06": {"point_group_within_0.1_Å": "1", "in_words": "One Ge lies between the sites, with 3 O at 1.71 to 1.74 Å and 1 O at 2.10 Å. One Ge lies between the sites, with 3 O at 1.71 to 1.72 Å and 1 O at 1.93 Å. A site of Ge, which in the perfect crystal has 4 neighbours at a mean 1.74 Å, is empty, with 2 O at 1.77 to 1.79 Å and 1 O at 1.96 Å from its middle. A site of Ge, which in the perfect crystal has 4 neighbours at a mean 1.74 Å, is empty, with 2 O at 1.80 to 1.82 Å and 1 O at 1.98 Å from its middle. In all, the count of empty sites is 3, and that of guests and atoms off their own sites 2. The host's other largest moves are O by 0.47 Å, O by 0.43 Å, O by 0.42 Å and O by 0.32 Å.", "nearest_atoms_Å": ["Ge -2.46 -0.03 -1.26", "Ge 2.17 0.51 1.82", "O -1.77 1.03 -2.40", "O 3.07 0.62 0.38", "O -2.13 -1.68 -1.61", "O 1.46 -0.98 2.30", "O 0.96 1.72 1.78", "O -2.20 0.43 0.40", "O 3.54 0.80 3.15", "O -4.43 -0.19 -0.57"]}, "Bader_charges_and_volumes_in_HSE06": "Ge +2.52 e and 8.3 Å³; Ge +2.57 e and 8.0 Å³; the perfect host's Ge +2.60 e and 7.5 Å³; the perfect host's O -1.30 e and 17.3 Å³", "elastic_dipole_eV": {"HSE06": [-10.2, -0.8, 0.4, 0.6, -1.6, -4.5], "DD-r²SCAN": [-11.0, -0.4, 1.3, 0.8, -2.1, -5.1], "r²SCAN": [-8.8, 0.2, 1.8, 0.9, -2.3, -4.2]}, "relaxation_volume_Å3": {"HSE06": -18.8, "DD-r²SCAN": -18.2, "r²SCAN": -13.2}, "relaxation_volume_with_the_Fermi_level_at_the_conduction_band_Å3": {"HSE06": -0.8, "DD-r²SCAN": -1.8, "r²SCAN": 0.1}, "slopes_of_the_formation_energy": {"meV_per_%_of_biaxial_strain": {"(0 0 1)": {"HSE06": 112, "DD-r²SCAN": 119, "r²SCAN": 95}}, "meV_per_%_of_strain_under_uniaxial_stress": {"[1 0 0]": {"HSE06": 100, "DD-r²SCAN": 110, "r²SCAN": 92}, "[1 1 0]": {"HSE06": 63, "DD-r²SCAN": 67, "r²SCAN": 51}, "[0 1 0]": {"HSE06": -38, "DD-r²SCAN": -49, "r²SCAN": -46}}}}, {"charge": 0, "net_spin_μB": 0, "structure_in_HSE06": {"point_group_within_0.1_Å": "1", "in_words": "A site of O, which in the perfect crystal has 2 neighbours at a mean 1.74 Å, is empty, with 2 Ge at 1.39 to 1.50 Å from its middle. The host's other largest moves are O by 0.40 Å, Ge by 0.39 Å and O by 0.30 Å.", "nearest_atoms_Å": ["Ge -0.76 -0.17 -1.19", "Ge 0.47 1.43 0.34", "O -1.78 -1.47 -0.62", "O 0.19 -0.77 -2.55"]}, "elastic_dipole_eV": {"HSE06": [-1.5, -2.7, -3.6, -3.5, -0.5, -0.9], "DD-r²SCAN": [-1.5, -2.5, -3.7, -3.6, -0.4, -0.7], "r²SCAN": [-1.8, -2.1, -3.6, -3.1, -0.5, -0.7]}, "relaxation_volume_Å3": {"HSE06": -10.4, "DD-r²SCAN": -9.5, "r²SCAN": -8.9}, "slopes_of_the_formation_energy": {"meV_per_%_of_biaxial_strain": {"(0 0 1)": {"HSE06": 26, "DD-r²SCAN": 24, "r²SCAN": 22}}, "meV_per_%_of_strain_under_uniaxial_stress": {"[1 0 0]": {"HSE06": 6, "DD-r²SCAN": 6, "r²SCAN": 6}, "[1 1 0]": {"HSE06": 22, "DD-r²SCAN": 18, "r²SCAN": 16}, "[0 1 0]": {"HSE06": 2, "DD-r²SCAN": 2, "r²SCAN": 1}}}}], "levels": [{"transition": "(+2/0)", "above_the_valence_band_eV": {"HSE06": 2.51, "DD-r²SCAN": 3.71, "r²SCAN": 1.64}, "growth_of_its_distance_from_the_valence_band_meV_per_GPa": {"HSE06": 26, "DD-r²SCAN": 27, "r²SCAN": 13}, "growth_of_its_distance_from_the_conduction_band_meV_per_GPa": {"HSE06": 30, "DD-r²SCAN": 24, "r²SCAN": 28}}], "agreement_of_the_methods": "Each of the defect's volumes and slopes has 3 methods. Of the 11 that aren't close to zero, they differ on the sign of 1 (the volume of the charge +2 at the conduction band), and their range is a median 23% of the largest size. They agree on the order of the charges' volumes.", "series_in_HSE06": {"hydrostatic_pressure": {"volume_change_%": [-1.5, 0.0, 1.5], "pressure_GPa": [0.57, 0.0, -0.55], "band_gap_eV": [5.543, 5.513, 5.48], "charge_+2": {"change_in_formation_energy_meV": [-59, 0, 63], "the_same_at_the_conduction_band_meV": [0, 0, -3], "mean_distance_from_Ge_to_its_3_nearest_O_Å": [1.721, 1.72, 1.716]}, "charge_0": {"change_in_formation_energy_meV": [-36, 0, 35], "mean_distance_from_an_empty_site_of_O_to_its_neighbours_Å": [1.45, 1.447, 1.443]}, "(+2/0)_above_the_valence_band_eV": [2.519, 2.507, 2.493]}, "biaxial_strain_on_(0 0 1)": {"strain_%": [-2.0, -1.0, 0.0, 1.0, 2.0], "stress_GPa": [-1.51, -0.73, 0.0, 0.7, 1.36], "volume_change_per_unit_strain": 1.55, "band_gap_eV": [5.557, 5.546, 5.513, 5.474, 5.432], "rise_of_the_valence_top_beyond_its_mean_slope_meV": [26, 3, 0, 0, 0], "charge_+2": {"change_in_formation_energy_meV": [-165, -102, 0, 110, null], "the_same_at_the_conduction_band_meV": [-77, -36, 0, 32, null], "mean_distance_from_Ge_to_its_3_nearest_O_Å": [1.722, 1.721, 1.72, 1.714, null]}, "charge_0": {"change_in_formation_energy_meV": [-52, -26, 0, 25, 49], "mean_distance_from_an_empty_site_of_O_to_its_neighbours_Å": [1.456, 1.452, 1.447, 1.441, 1.436]}, "(+2/0)_above_the_valence_band_eV": [2.564, 2.546, 2.507, 2.464, null]}, "uniaxial_stress_along_[1 0 0]_unless_another_is_named": {"strain_%": [-1.0, 0.0, 1.0], "stress_GPa": [-0.52, 0.0, 0.54], "volume_change_per_unit_strain": 0.58, "band_gap_eV": [5.525, 5.513, 5.498], "charge_+2": {"direction": ["[1 0 0]", null, "[0 1 0]"], "change_in_formation_energy_meV": [-100, 0, -42], "the_same_at_the_conduction_band_meV": [-76, 0, -72], "mean_distance_from_Ge_to_its_3_nearest_O_Å": [1.721, 1.72, 1.72]}, "charge_0": {"direction": ["[1 1 0]", null, "[0 1 0]"], "change_in_formation_energy_meV": [-20, 0, 2], "mean_distance_from_an_empty_site_of_O_to_its_neighbours_Å": [1.452, 1.447, 1.445]}, "(+2/0)_above_the_valence_band_eV": [2.547, 2.507, 2.529]}}, "run_times": ["HSE06 relaxation and search for lower states of the perfect supercell, in the DFT code (126 atoms): 28 s on one H200.", "HSE06 relaxation and search for lower states, in the DFT code, 2 runs (125 atoms): 23 s each on one H200.", "HSE06 relaxations and searches for lower states under strain of the perfect supercell, in the DFT code, 5 runs (126 atoms): 38 to 70 s each on one H200.", "HSE06 relaxations and searches for lower states under strain, in the DFT code, 2 runs (125 atoms): 130 to 145 s each on one H200.", "DD-r²SCAN relaxation and search for lower states of the perfect supercell, in the DFT code (126 atoms): 34 s on one H200.", "DD-r²SCAN relaxation and search for lower states, in the DFT code, 2 runs (125 atoms): 32 s each on one H200.", "r²SCAN relaxation and search for lower states of the perfect supercell, in the DFT code (126 atoms): 163 s on 8 vCPUs (AMD EPYC).", "r²SCAN relaxation and search for lower states, in the DFT code, 2 runs (125 atoms): 88 to 171 s each on 8 vCPUs (AMD EPYC, Intel Xeon)."]}